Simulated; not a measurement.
{"title": "Diffusion of In through ordered Ta₄N₃, as an interstitial", "series": ["Guests in ordered Ta₄N₃, between the sites", "In in conducting nitrides, between the sites"], "method": "Plane-wave PAW DFT in our DFT code, in a neutral periodic cell of the ideal crystal, of fixed size, at 0 K, with no zero-point energy or spin–orbit coupling. The learned potentials PET-MAD-S 1.6 and PET-OMat-S 1.0 proposed starting structures, and give none of the values. r²SCAN relaxed them with quicker settings: a 2×2×2 k-mesh, a smearing of 0.2 eV, coarser grids, larger cores for a host's late metals, and plane waves that fade out around 390 eV. r²SCAN's energies are single points at those structures, on a 6×6×6 mesh (interpolated from a coarser one) with that cutoff at 510 eV and a search for lower electronic and magnetic states, and are extrapolated from a smearing of 0.1 eV to none. PBEsol, RPBE and optB86b-vdW gave single points on the coarse mesh, with spin only where r²SCAN has moments and with those structures stretched to each one's own lattice, and take r²SCAN's correction for the mesh. Tantalum has 13 valence electrons.", "search": "As the barrier was high, each potential first led a narrow search of its own. Since a low form had been set aside, a wider search let a displaced atom go about 6.1 Å from the guest, in place of 4.7. That one is kept, and with the quicker settings its highest saddle lay 0.67 eV lower in r²SCAN. In it the potential found 40 forms and tried 135 paths between them. Over all the searches, r²SCAN made 112 relaxations, screened the saddles that could matter by single points, and made 86 climbing-image elastic bands, from bent starts. No saddle's vibrations were calculated. The search lets the guest push out a host atom that stays near, but adds no other defect to the ideal crystal. This is diffusion through the perfect lattice, while in a real film grain boundaries are often much faster.", "definitions": "The migration barrier is the highest saddle of the lowest path found on which the guest can travel without end, over the defect's lowest form. The highest saddle over the guest's own element is the solution energy plus the barrier. The guest comes from body-centred tetragonal In. A relaxation volume is by how much the defect would swell the crystal at a fixed shape (which the bulk modulus also assumes), and directions are on the conventional cell's three axes.", "known_errors": "Interstitials' barriers in compounds haven't been checked against measurements. In tests, a final mesh 1.6 times as dense moved 9 barriers by 0.01 eV on average (0.4% of their size, and 0.03 eV at most), and 21 vacancies' formation energies by 0.03 eV on average (1.4% of their size, and 0.13 eV at most). Cells of twice the size moved 14 barriers by 0.09 eV on average (3.0% of their size, and 0.39 eV at most), and 12 vacancies' formation energies by 0.07 eV on average (2.3% of their size, and 0.29 eV at most). VASP in our DFT code's place moved 7 barriers by 0.01 eV on average (0.3% of their size, and 0.02 eV at most), and 4 vacancies' formation energies by 0.01 eV on average (0.3% of their size, and 0.02 eV at most). The search can miss a lower path or form. Of 53 routes that a test searched again, twice as hard and with other potentials, 4 ended with a saddle or a resting form over 0.1 eV lower, and 2 with one that much higher, by up to 23% of the barrier. ", "host": {"name": "ordered Ta₄N₃", "structure": "Nb₄N₃ type, which is rock salt with ordered vacancies on a quarter of the nitrogen sites", "space_group": "I4/mmm (139)", "r²SCAN lattice constants, Å": [4.381, 4.381, 8.578], "r²SCAN bulk modulus, GPa": 324, "supercell": "112 sites, at least 12.26 Å from their images", "formation energy, eV per atom": {"r²SCAN": -1.06, "PBEsol": -1.1, "RPBE": -0.75, "optB86b-vdW": -1.09}, "r²SCAN mean Bader charges, e": {"Ta": 1.41, "N": -1.89}}, "values": {"migration barrier, eV": {"r²SCAN": 3.08, "PBEsol": 3.58, "RPBE": 3.08, "optB86b-vdW": 3.44}, "solution energy, eV": {"r²SCAN": 8.92, "PBEsol": 8.51, "RPBE": 8.66, "optB86b-vdW": 8.43}, "highest saddle over the guest's own element, eV": {"r²SCAN": 12.01, "PBEsol": 12.09, "RPBE": 11.74, "optB86b-vdW": 11.87}, "directions": "That barrier is for travel within the (0 0 1) plane or any equivalent.", "migration barrier in all three dimensions (an upper bound), eV": {"r²SCAN": 3.42, "PBEsol": 3.98, "RPBE": 3.38, "optB86b-vdW": 3.78}, "agreement": "r²SCAN, PBEsol, RPBE and optB86b-vdW put the migration barrier from 3.08 to 3.58 eV, a spread of 16% of r²SCAN's value."}, "rates": {"about": "Each is log₁₀ of a rate in s⁻¹, as ν exp(−E/kT) with that functional's energy. ν is 4.4 THz, the frequency in a sine-shaped well of the limiting hop's r²SCAN height, length and mass. That leaves out the entropy and the number of equivalent hops, which can add two or more decades, and an error of 0.1 eV is 0.75 decades at 400 °C.", "one interstitial's passages over the highest saddle": {"100 °C": {"r²SCAN": -29.0, "PBEsol": -35.7, "RPBE": -28.9, "optB86b-vdW": -33.8}, "400 °C": {"r²SCAN": -10.4, "PBEsol": -14.2, "RPBE": -10.4, "optB86b-vdW": -13.1}, "800 °C": {"r²SCAN": -1.8, "PBEsol": -4.2, "RPBE": -1.8, "optB86b-vdW": -3.5}}}, "the lowest form, in r²SCAN": {"form": "The guest lies off the sites, 1.99 Å from the nearest.", "guest's nearest atoms' distances, Å": {"Ta": [2.48, 2.48, 2.49, 2.52, 2.52, 2.54], "N": [3.0, 3.01, 3.06, 3.06, 3.08, 3.08, 3.08, 3.08, 3.17, 3.17, 3.18, 3.18]}, "guest's Bader charge, e": -0.69, "guest's Bader volume, Å³": 16.9, "guest's moment, μB": 0.0, "relaxation volume, Å³": 21.1, "atoms around the guest (x y z from it, Å)": "Ta 0.28 0.00 -2.46; Ta 0.27 0.00 2.46; Ta -2.49 0.00 0.00; Ta 0.09 -2.51 0.00; Ta 0.09 2.51 0.00; Ta 2.54 0.00 0.00; N -2.10 0.00 -2.15; N -2.10 0.00 2.15; N -2.13 2.20 0.00; N -2.13 -2.20 0.00; N 0.08 2.20 -2.15; N 0.08 2.20 2.15; N 0.08 -2.20 -2.15; N 0.08 -2.20 2.15; N 2.28 2.21 0.00; N 2.28 -2.21 0.00; N 2.36 0.00 -2.14; N 2.36 0.00 2.14"}, "the highest saddle, in r²SCAN": {"on a hop in which": "the guest moves 2.25 Å", "guest's nearest atoms' distances, Å": {"Ta": [2.35, 2.39, 2.57, 2.71, 2.76, 2.86, 2.95], "N": [2.67, 2.8, 3.05]}, "guest's Bader charge, e": -0.44, "guest's Bader volume, Å³": 16.3, "guest's moment, μB": 0.0, "relaxation volume, Å³": 28.2, "atoms around the guest (x y z from it, Å)": "Ta -1.80 -0.74 -1.33; Ta 1.61 -0.28 1.74; Ta 1.17 2.13 -0.83; N -1.09 2.31 -0.80; Ta -1.08 2.08 1.37; Ta 1.04 -2.41 -0.86; N 1.15 2.05 1.51; Ta -1.07 -2.32 1.29; Ta 1.01 -0.27 -2.75; N -1.20 -2.68 -0.84; N 1.14 -2.44 1.45; Ta 3.15 -0.23 -0.70; N -1.12 -0.27 -3.25"}, "path": {"about": "Energies here are r²SCAN's with the quicker settings, over form A, which is the lowest with the final ones. These hops can be repeated without end, and each round advances the guest by 3.1 Å along [1 1 0] on average.", "forms": {"A": {"energy, eV": 0.0, "form": "The guest lies off the sites, 1.99 Å from the nearest."}, "B": {"energy, eV": 2.27, "form": "The guest lies off the sites, 1.66 Å from the nearest. Empty or shared sites: Ta (1.7 Å from the guest), N (2.7 Å from the guest). An atom of Ta (2.5 Å from the guest) lies off the sites, 2.01 Å from an atom of N. An atom of N (3.0 Å from the guest) lies off the sites, 1.9 Å from an atom of Ta."}, "C": {"energy, eV": 0.75, "form": "The guest lies off the sites, 1.78 Å from the nearest. Empty or shared site: N (2.7 Å from the guest). An atom of N (4.9 Å from the guest) lies off the sites, 2.16 Å from an atom of Ta."}, "D": {"energy, eV": 2.58, "form": "The guest is on a site of N, 0.46 Å from its centre. An atom of N (3.2 Å from the guest) lies off the sites, 2.11 Å from an atom of Ta."}}, "hops": [{"from": "A", "to": "B", "in which": "an atom of N moves 1.7 Å", "top, eV": 2.71}, {"from": "B", "to": "C", "in which": "an atom of N moves 2.01 Å", "top, eV": 2.87}, {"from": "C", "to": "D", "in which": "the guest moves 2.25 Å", "top, eV": 3.13}, {"from": "D", "to": "D", "in which": "the guest moves 0.7 Å, an atom of Ta moves 0.63 Å, an atom of Ta moves 0.6 Å and an atom of Ta moves 0.6 Å", "top, eV": 2.65}, {"from": "D", "to": "C", "in which": "the guest moves 2.25 Å", "top, eV": 3.13}, {"from": "C", "to": "B", "in which": "an atom of N moves 2.01 Å", "top, eV": 2.87}, {"from": "B", "to": "A", "in which": "an atom of N moves 1.7 Å", "top, eV": 2.71}]}, "notes_on_the_results": {"doubts": ["In r²SCAN this ideal crystal would gain by forming vacancies at any chemical potentials, so a real one probably differs from it, and nothing is given for an equilibrium."]}, "run_times": ["r²SCAN relaxation of the perfect supercell, in our DFT code (112 atoms): 73 s on 16 vCPUs (AMD EPYC).", "r²SCAN single points at the full cutoff, on the fine mesh with a search for lower electronic states, and on the coarse mesh, in our DFT code (112 atoms): 1,028 s on 16 vCPUs (AMD EPYC).", "single points in PBEsol, RPBE, optB86b-vdW, in our DFT code (112 atoms): 108 s on 8 vCPUs (AMD EPYC).", "relaxations of a reference crystal or molecule in each functional, in our DFT code, 8 runs (1 to 7 atoms): 5 to 128 s each on 8 vCPUs (AMD EPYC).", "a search for forms and paths with the learned potential PET-MAD-S 1.6, which only proposes structures, 2 runs (113 atoms): 3,998 to 4,408 s each on 8 vCPUs (AMD EPYC, Intel Xeon).", "a stretch of the search for the lowest path, which is many r²SCAN relaxations and elastic bands, in our DFT code, 3 runs (113 atoms): 516 to 1,092 s each on one H100.", "a search for forms and paths with the learned potential PET-OMat-S 1.0, which only proposes structures (113 atoms): 5,020 s on 8 vCPUs (Intel Xeon).", "r²SCAN single points at the full cutoff, on the fine mesh with a search for lower electronic states, and on the coarse mesh, in our DFT code, 6 runs (113 atoms): 43 to 64 s each on one H100.", "single points in PBEsol, RPBE, optB86b-vdW, in our DFT code (113 atoms): 45 s on one H100."]}